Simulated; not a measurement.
{"subject": "Segregation of Hf to the Σ3 (111)[1-10] symmetric tilt boundary of Mo (bcc)", "series": ["Guests at the Σ3 (111)[1-10] symmetric tilt boundary of Mo (bcc), in which the guest changes", "Hf at the grain boundaries of Mo (bcc), in which the boundary changes", "Hf at the Σ3 (111)[1-10] symmetric tilt boundary of bcc metals, in which the host changes"], "method": "Plane-wave PAW r²SCAN, at a cutoff of 450 eV, with no spin–orbit coupling, zero-point energy or entropy. The periodic cell has 120 sites and one guest for every 0.69 nm² of the boundary, 8.9 Å from its images. Its size is fixed, and its second boundary, whose atoms are held, is 13.9 Å away. The learned potential PET-MAD proposed forms at the boundary from 24 starts. r²SCAN relaxed 7 of those forms, mostly the likeliest to be lowest. The perfect crystal, in a cell of 128 sites, was searched likewise. The starts had the guest both on sites and in holes, and an atom that it replaces goes to the perfect crystal. The boundary has more symmetry than the whole cell, so some of the forms that were relaxed may be near copies. Only the lowest of any that match is listed. A guest beside a vacancy wasn't tried, and a large one may lie lower there. Relaxations ran to 0.015 eV/Å, looser than the program's default, on 6 k-points with a Gaussian smearing of 0.25 eV. Each energy is a single point on 30 k-points, at a smearing of 0.15 eV, with a search for lower electronic states, extrapolated to no smearing. In those the program solves a few k-points and interpolates to the rest, which isn't its default, and the search's trials take a coarser mesh. The other cells' meshes are about as dense. The other methods are such single points on r²SCAN's lowest structures, scaled to their own volume of Mo: PBEsol (300 eV, lengths × 0.9932) and RPBE (300 eV, lengths × 1.008). Neighbours are an element's atoms up to 1.25 times as far as its nearest. A segregation energy is a form's energy less that of the guest's lowest form in the perfect crystal, so a negative one means that the boundary binds it. Whether the guest would dissolve or precipitate isn't tested.", "known_errors": "In our tests on 14 cases in metals, twice the area moved the lowest segregation energy by 0.04 eV on average (6% of the mean size, and at most 0.20 eV), and the change in the work of separation by 0.05 eV on average (5% of the mean size, and at most 0.39 eV). Harder searches on other potentials found a form over 0.05 eV lower, in the bulk or at the boundary, in none of 40 random cases, and on the faces in 1 of 40.", "lab_check": "This sort missed its lab check, of segregation energies in metals. Differences between guests' enthalpies in one metal were off by 0.43 eV, or 139% of their measured size. The median of three of our higher-energy boundaries stood for a polycrystal. Ours is the lowest site's energy at 0 K, while a measurement is made hot, and averages over many sites.", "clean_boundary": {"method": "r²SCAN", "crystal": "bcc", "sigma": 3, "disorientation_deg": 60.0, "energy_J_m2": 2.026, "excess_volume_A": 0.26, "work_of_separation_J_m2": 4.41, "roomiest_hole_radius_A": 2.1, "roomiest_hole_radius_in_the_bulk_A": 1.76, "repeat_in_coincidence_cells": 1, "found_by": "A search of 2,861 trials on interatomic potentials, ranked by the learned PET-MAD, varied the grains' slide, the boundary's number of atoms and its repeat, at the crystal's composition. r²SCAN relaxed the lowest candidates, and this is the lowest of those that ended soundly, or the simplest that ties with it. Another form lies within 3% of its energy."}, "in_the_perfect_crystal": [{"form": "in place of Mo", "r²SCAN": {"site_without_the_guest": {"neighbours": "14 Mo at a mean 2.91 Å", "Voronoi_volume_A3": 15.6}, "guest_to_neighbours_A": {"Mo": [2.78, 2.78, 2.78, 2.78, 2.78, 2.78, 2.78, 2.78, 3.16, 3.16, 3.16, 3.16, 3.16, 3.16]}, "guest_Voronoi_volume_A3": 16.3, "largest_move_of_the_host_A": 0.05, "guest_Bader_charge_e": 1.18}}], "at_the_boundary": [{"form": "in place of Mo, 1.9 Å from the plane", "r²SCAN": {"site_without_the_guest": {"neighbours": "13 Mo at a mean 2.93 Å", "Voronoi_volume_A3": 17.0}, "guest_off_that_site_A": 0.35, "guest_to_neighbours_A": {"Mo": [2.74, 2.74, 2.75, 2.9, 2.91, 2.91, 2.97, 3.07, 3.13, 3.13, 3.36, 3.37, 3.38]}, "guest_Voronoi_volume_A3": 18.5, "largest_move_of_the_host_A": 0.18, "guest_Bader_charge_e": 1.28, "segregation_energy_eV": -0.39}}, {"form": "in place of Mo, on the plane (the roomiest site)", "r²SCAN": {"site_without_the_guest": {"neighbours": "14 Mo at a mean 3.00 Å", "Voronoi_volume_A3": 18.1}, "guest_to_neighbours_A": {"Mo": [2.83, 2.84, 2.89, 2.9, 2.9, 2.91, 2.96, 2.97, 3.15, 3.16, 3.22, 3.24, 3.3, 3.31]}, "guest_Voronoi_volume_A3": 19.0, "largest_move_of_the_host_A": 0.11, "guest_Bader_charge_e": 1.32, "segregation_energy_eV": -0.35}}, {"form": "in place of Mo, 2.9 Å from the plane", "r²SCAN": {"site_without_the_guest": {"neighbours": "14 Mo at a mean 2.90 Å", "Voronoi_volume_A3": 15.7}, "guest_to_neighbours_A": {"Mo": [2.78, 2.78, 2.79, 2.79, 2.79, 2.8, 2.81, 2.91, 3.05, 3.05, 3.05, 3.18, 3.18, 3.18]}, "guest_Voronoi_volume_A3": 16.5, "largest_move_of_the_host_A": 0.08, "guest_Bader_charge_e": 1.23, "segregation_energy_eV": 0.13}}, {"form": "in place of Mo, 3.8 Å from the plane", "r²SCAN": {"site_without_the_guest": {"neighbours": "14 Mo at a mean 2.90 Å", "Voronoi_volume_A3": 15.4}, "guest_to_neighbours_A": {"Mo": [2.65, 2.77, 2.77, 2.77, 2.78, 2.79, 2.79, 2.79, 3.15, 3.15, 3.15, 3.18, 3.18, 3.19]}, "guest_Voronoi_volume_A3": 16.1, "largest_move_of_the_host_A": 0.08, "guest_Bader_charge_e": 1.17, "segregation_energy_eV": 0.21}}, {"form": "in place of Mo, 1.2 Å from the plane (the tightest site)", "r²SCAN": {"site_without_the_guest": {"neighbours": "10 Mo at a mean 2.77 Å", "Voronoi_volume_A3": 15.4}, "guest_to_neighbours_A": {"Mo": [2.5, 2.69, 2.74, 2.75, 2.76, 2.81, 2.91, 2.99, 3.1, 3.1, 3.11]}, "guest_Voronoi_volume_A3": 16.8, "largest_move_of_the_host_A": 0.13, "guest_Bader_charge_e": 0.93, "segregation_energy_eV": 0.89}}], "lowest_form": {"segregation_energy_eV": {"r²SCAN": -0.39, "PBEsol": -0.33, "RPBE": -0.35}, "agreement": "The methods agree on the sign. In r²SCAN, PBEsol and RPBE the boundary binds the guest. They span 0.06 eV, or 15% of the largest."}, "cohesion": {"method": "The cell is parted at the weakest cut that was found for the clean boundary (others may be as weak) by 13 Å of vacuum, with a dipole correction, and relaxed. The change in the work of separation is the guest's energy on the faces less that in its lowest form at the boundary (Rice and Wang's measure), so a positive one strengthens it and a negative one embrittles it. This is ideal brittle parting, with no plasticity, and it matters only as far as the guest gathers there. r²SCAN relaxed 3 of the potential's forms on the faces.", "lab_check": "This sort passed its lab check, of the sign of a guest's effect on cohesion in metals. Most of those measurements are loose, and the size of the change is unchecked.", "with_the_guest_in_its_lowest_form_on_or_just_under_either_face": {"form": "in place of Mo, 0.3 Å beyond the outermost plane of a face", "r²SCAN": {"site_without_the_guest": {"neighbours": "7 Mo at a mean 2.75 Å"}, "guest_to_neighbours_A": {"Mo": [2.75, 2.8, 2.8, 2.81, 3.06, 3.06, 3.06]}, "largest_move_of_the_host_A": 0.06, "guest_Bader_charge_e": 0.96, "change_in_work_function_eV": -0.27, "segregation_energy_eV": -0.58}, "change_in_work_of_separation_eV_per_guest": {"r²SCAN": -0.19, "PBEsol": -0.32, "RPBE": -0.22}, "at_this_coverage": {"r²SCAN": {"J_m2": -0.04, "percent_of_the_clean_work": -1.0}}, "agreement": "The methods agree on the sign. In r²SCAN, PBEsol and RPBE it lowers the work of separation of the boundary. They span 0.13 eV, or 41% of the largest."}, "with_the_guest_left_where_that_cut_finds_it": "That cut misses the guest, which stays 1.3 Å under a face."}, "structure": {"about": "The lowest form at the boundary, relaxed in r²SCAN, in Å, from the guest outwards. The boundary is normal to z.", "cell": [[8.912, 0.0, 0.0], [4.456, 7.718, 0.0], [0.0, 0.0, 27.811]], "atoms": "Hf 0.00 0.00 0.00; Mo 2.35 -1.36 -0.37; Mo -2.35 -1.36 -0.37; Mo 0.01 2.72 -0.37; Mo -2.25 1.30 1.29; Mo 2.26 1.30 1.30; Mo 0.00 -2.61 1.30; Mo -0.05 -2.52 -1.58; Mo 2.21 1.42 -1.57; Mo 0.01 -0.01 3.13; Mo -2.30 1.42 -1.57; Mo 0.00 2.53 2.21; Mo -2.20 -1.27 2.21; Mo 2.20 -1.27 2.22; Mo -0.09 0.21 -3.56; Mo 2.09 -1.04 -2.78; Mo -2.27 -1.04 -2.79; Mo -0.10 2.72 -2.81; Mo 4.46 0.02 0.38; Mo 2.25 3.85 0.40; Mo -2.23 1.28 4.02; Mo 2.24 1.28 4.02; Mo 0.01 -2.59 4.02; Mo -0.09 -2.36 -4.45; Mo 4.46 2.57 -0.37; Mo 2.14 1.51 -4.45; Mo -2.34 1.51 -4.45; Mo -4.45 -2.58 1.38; Mo -4.49 -2.48 -1.48; Mo -2.22 3.85 3.13; Mo -4.45 -0.01 3.13; Mo 2.23 3.85 3.14; Mo 2.15 -3.64 -3.48; Mo -2.33 -3.64 -3.48; Mo 0.01 2.56 4.94; Mo -2.23 -1.30 4.94; Mo 2.24 -1.30 4.94; Mo 4.36 0.20 -3.48; Mo 4.46 2.57 2.23; Mo 0.01 -0.02 5.83; Mo 2.14 -1.07 -5.36; Mo 4.36 2.79 -2.80; Mo -2.33 -1.07 -5.36; Mo -0.09 2.80 -5.37; Mo -0.10 0.23 -6.26; Mo -4.45 -2.59 4.02; Mo -4.55 -2.35 -4.39; Mo 4.46 2.56 4.94; Mo -2.22 1.26 6.76; Mo 2.23 1.26 6.76; Mo 0.01 -2.59 6.76; Mo -2.22 3.85 5.85; Mo 2.23 3.85 5.85; Mo -4.45 -0.02 5.85; Mo 4.36 2.79 -5.36; Mo -0.10 -2.35 -7.16; Mo 2.14 -3.63 -6.25; Mo -2.33 -3.63 -6.25; Mo 2.13 1.52 -7.16; Mo 4.36 0.22 -6.25; Mo -2.33 1.52 -7.16; Mo 6.67 3.85 0.39; Mo 0.01 2.55 7.66; Mo -2.22 -1.30 7.66; Mo 2.23 -1.31 7.66; Mo 2.13 -1.06 -8.07; Mo -2.32 -1.06 -8.07; Mo -4.45 -2.59 6.77; Mo -0.10 2.80 -8.08; Mo 0.01 -0.02 8.56; Mo -4.55 -2.34 -7.15; Mo -0.10 0.23 -8.98; Mo 4.46 2.55 7.67; Mo 4.36 2.80 -8.07; Mo -2.22 3.84 8.56; Mo 2.24 3.84 8.56; Mo -4.45 -0.01 8.56; Mo -2.22 1.26 9.49; Mo 2.24 1.26 9.49; Mo 0.01 -2.60 9.49; Mo 2.13 -3.63 -8.98; Mo -2.33 -3.63 -8.98; Mo 4.36 0.23 -8.98; Mo -0.10 -2.34 -9.90; Mo 2.13 1.52 -9.90; Mo -2.33 1.52 -9.90; Mo 0.01 2.56 10.43; Mo -2.22 -1.30 10.43; Mo 2.23 -1.30 10.43; Mo -4.45 -2.60 9.48; Mo 2.13 -1.05 -10.80; Mo -2.33 -1.05 -10.80; Mo 0.01 -0.02 11.13; Mo -4.56 -2.34 -9.90; Mo -0.10 2.81 -10.80; Mo 4.46 2.56 10.43; Mo -0.10 0.23 -11.69; Mo -2.22 3.84 11.13; Mo 4.36 2.81 -10.80; Mo 2.24 3.84 11.13; Mo -4.45 -0.02 11.13; Mo 2.13 -3.63 -11.69; Mo -2.33 -3.63 -11.69; Mo 4.36 0.23 -11.69; Mo -0.05 -2.46 12.34; Mo 2.18 1.40 12.34; Mo -2.27 1.40 12.34; Mo -0.10 -2.33 -12.62; Mo 2.13 1.53 -12.62; Mo -2.33 1.53 -12.62; Mo -4.50 -2.46 12.34; Mo -0.10 0.24 13.55; Mo -4.56 -2.33 -12.62; Mo 2.13 -1.05 -13.56; Mo -2.33 -1.05 -13.56; Mo -0.10 2.81 -13.56; Mo 2.13 -3.62 13.55; Mo -2.33 -3.62 13.55; Mo 4.35 0.24 13.55; Mo 4.36 2.81 -13.56"}, "run_times": ["relaxations with the learned potential PET-MAD, which propose the guest's sites, 3 runs (120 to 128 atoms): 95 to 219 s each on 16 vCPUs (AMD EPYC).", "r²SCAN relaxation, 13 runs (120 to 129 atoms): 177 to 1,910 s each on 8 vCPUs (AMD EPYC, Intel Xeon).", "r²SCAN single point, with a search for lower electronic states, in the DFT code, 8 runs (120 to 128 atoms): 340 to 1,500 s each on 16 vCPUs (AMD EPYC, Intel Xeon).", "r²SCAN single point, with a search for lower electronic states, in the DFT code, 3 runs (120 to 128 atoms): 34 to 65 s each on one H100.", "PBEsol stresses of the perfect crystal, for its lattice, in the DFT code (1 atoms): 5 s on 16 vCPUs (AMD EPYC).", "PBEsol single point, with a search for lower electronic states, in the DFT code, 4 runs (120 to 128 atoms): 19 to 25 s each on one H100.", "PBEsol single point, with a search for lower electronic states, in the DFT code (128 atoms): 144 s on 16 vCPUs (AMD EPYC).", "RPBE stresses of the perfect crystal, for its lattice, in the DFT code (1 atoms): 4 s on 16 vCPUs (AMD EPYC).", "RPBE single point, with a search for lower electronic states, in the DFT code, 5 runs (120 to 128 atoms): 16 to 25 s each on one H100.", "RPBE single point, with a search for lower electronic states, in the DFT code (128 atoms): 100 s on 16 vCPUs (AMD EPYC).", "r²SCAN single point, with a search for lower electronic states, in the DFT code, 2 runs (120 atoms): 47 to 62 s each on one H200.", "PBEsol single point, with a search for lower electronic states, in the DFT code, 2 runs (120 atoms): 24 s each on one H200.", "RPBE single point, with a search for lower electronic states, in the DFT code (120 atoms): 23 s on one H200.", "r²SCAN relaxation, in which at least one calculation stopped for want of memory, 5 runs: 527 to 2,871 s each on 8 vCPUs (AMD EPYC, Intel Xeon).", "r²SCAN relaxation (120 atoms): 19 s on one H200.", "r²SCAN relaxation, 4 runs (120 to 121 atoms): 19 to 22 s each on one H100."]}